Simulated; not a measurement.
{"series": "Wet etching by H₂O₂ with H₃O⁺, as an oxidant, with 3 further water molecules: M(OH)₂(H₂O)–AsH₂", "what_changes": "the element M", "about": "These values are gathered from the members' own records, and the series may have further members that aren't given here. A pair of members is compared in the methods that have both. The methods disagree on it if two put it in opposite orders, each by more than any stated margin, and it's otherwise too close to tell if one is within that margin. Signs are counted likewise. A percentage is null where the mean size is within the margin. Agreement between methods doesn't show that they're right.", "quantities": [{"quantity": "the free-energy barrier at 25 °C, in kJ/mol, as the largest rise from the separate reactants, their complex or an intermediate", "methods_and_checks": ["Each cluster is a free molecule, whose name gives the bond that breaks after a dash, or as atoms 1 and 2 of its SMILES, and one step's rate isn't a film's etch rate. The functionals' values are def2-TZVPD single points by PySCF 2.15.1, in SMD water unless another continuum is named, on B3LYP-D4's structures, which a learned potential proposed, and with B3LYP-D4's vibrations. Any CCSD(T) is Psi4 1.11's DLPNO, with MP2's correction to the basis limit and ωB97M-V's solvation. The separate reactants are the cluster alone, and the etchant with its waters, each at 1 mol/L but for water, which is pure. Every method's barrier is along the path whose top is the lowest found by ωB97M-V, though it may start from a minimum beside that path, and every method's highest free energy is on that same path, which needn't be the lowest by the other methods. These calculations missed their check against measurements. ωB97M-V's barriers are 13 kJ/mol (17%) off on average for molecules in water, and order 49 of 53 clearly different pairs rightly, but its differences are about as far off as the measured ones are large. Against films' etch rates it's 27 kJ/mol (30%) off for Si, Ge and their compounds, and 44 (54%) too low for metals' oxides. It orders only 24 of 35 clear pairs of films rightly, and wrongly makes nitride faster than silica in dilute HF, and Ge slower than Si in H₂O₂.", "A metal starts with at most four neighbours here, fewer than it has in many solids, and so may react far more easily than its film. Its levels include its uptake of water, which is taken to be fast, so they aren't like for like with a nonmetal's. It can take up only the case's own few waters, which it shares with any second metal, so it may still have too few.", "In our oxidations by peroxides, ωB97M-V is on average 14 kJ/mol (about 12% of the barrier) above CCSD(T) at 100 highest saddles whose O–O is over 1.7 Å, by up to 49, but on average level with it at 292 shorter ones. So a barrier with a long O–O is probably too high, and its choice between two mechanisms with unlike O–O lengths is unreliable.", "The products' complex is the lowest oxidised form that was found, which may lie further steps beyond the last saddle.", "The etchant's parts start together, and the cost of bringing them together from a dilute bath is left out."], "members": [{"member": "Ga(OH)₂(H₂O)–AsH₂", "note": "Oxidation in several steps. Its zero leaves out the coming together of H₂O₂ and H₃O⁺ from a dilute bath, whose free energy is +17 kJ/mol by ωB97M-V at 1 mol/L, from three waters round each. Its record lists a doubt.", "ωB97M-V": 105.9, "PBE0-D3(BJ)": 96.1, "LC-ωPBE-D3(BJ)": 127.5, "ωB97M-V in C-PCM": 112.7}, {"member": "In(OH)₂(H₂O)–AsH₂", "note": "Oxidation in several steps. Its zero leaves out the coming together of H₂O₂ and H₃O⁺ from a dilute bath, whose free energy is +17 kJ/mol by ωB97M-V at 1 mol/L, from three waters round each. Its record lists a doubt.", "ωB97M-V": 109.8, "PBE0-D3(BJ)": 90.6, "r²SCAN-D4": 57.5, "LC-ωPBE-D3(BJ)": 123.1, "ωB97M-V in C-PCM": 113.0}]}, {"quantity": "the path's highest free energy above the separate reactants at 25 °C, in kJ/mol", "methods_and_checks": ["Each cluster is a free molecule, whose name gives the bond that breaks after a dash, or as atoms 1 and 2 of its SMILES, and one step's rate isn't a film's etch rate. The functionals' values are def2-TZVPD single points by PySCF 2.15.1, in SMD water unless another continuum is named, on B3LYP-D4's structures, which a learned potential proposed, and with B3LYP-D4's vibrations. Any CCSD(T) is Psi4 1.11's DLPNO, with MP2's correction to the basis limit and ωB97M-V's solvation. The separate reactants are the cluster alone, and the etchant with its waters, each at 1 mol/L but for water, which is pure. Every method's barrier is along the path whose top is the lowest found by ωB97M-V, though it may start from a minimum beside that path, and every method's highest free energy is on that same path, which needn't be the lowest by the other methods. These calculations missed their check against measurements. ωB97M-V's barriers are 13 kJ/mol (17%) off on average for molecules in water, and order 49 of 53 clearly different pairs rightly, but its differences are about as far off as the measured ones are large. Against films' etch rates it's 27 kJ/mol (30%) off for Si, Ge and their compounds, and 44 (54%) too low for metals' oxides. It orders only 24 of 35 clear pairs of films rightly, and wrongly makes nitride faster than silica in dilute HF, and Ge slower than Si in H₂O₂.", "A metal starts with at most four neighbours here, fewer than it has in many solids, and so may react far more easily than its film. Its levels include its uptake of water, which is taken to be fast, so they aren't like for like with a nonmetal's. It can take up only the case's own few waters, which it shares with any second metal, so it may still have too few.", "In our oxidations by peroxides, ωB97M-V is on average 14 kJ/mol (about 12% of the barrier) above CCSD(T) at 100 highest saddles whose O–O is over 1.7 Å, by up to 49, but on average level with it at 292 shorter ones. So a barrier with a long O–O is probably too high, and its choice between two mechanisms with unlike O–O lengths is unreliable.", "The products' complex is the lowest oxidised form that was found, which may lie further steps beyond the last saddle.", "The etchant's parts start together, and the cost of bringing them together from a dilute bath is left out."], "members": [{"member": "Ga(OH)₂(H₂O)–AsH₂", "ωB97M-V": 77.6, "PBE0-D3(BJ)": 60.3, "LC-ωPBE-D3(BJ)": 101.7, "ωB97M-V in C-PCM": 69.7}, {"member": "In(OH)₂(H₂O)–AsH₂", "ωB97M-V": 55.4, "PBE0-D3(BJ)": 36.8, "r²SCAN-D4": -6.1, "LC-ωPBE-D3(BJ)": 76.0, "ωB97M-V in C-PCM": 38.5}]}]}